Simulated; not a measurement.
{"material": "R-3m KBiS₂(11-20) on Pm-3m SrTiO₃(100)", "family": "junctions of semiconductors and insulators", "design": {"substrate": "SrTiO3", "film": "KBiS2", "fit": 1}, "method": "One abrupt interface between two stoichiometric slabs in vacuum, at 0 K, with the film strained to the substrate. Indices are on the axes of each space group's standard setting. Each crystal was relaxed beforehand in r²SCAN+rVV10 in VASP. The learned potential PET-MAD ranked its faces and endings, and with D3 chose the arrangement, and but for magnetic metals and some other magnets set the film's thinning and inner displacements and each slab's far face, which DFT holds as they are. r²SCAN+rVV10 in our DFT code (PAW, 480 eV, dipole correction) relaxed up to 6 Å on each side of the interface, and the same atoms of each slab alone, for up to three pairs of endings. The values are those of the pair with the highest work of separation less the cost of its two cuts, which is the potential's less what the bare slabs gain in DFT. Band edges are those of the unstrained bulk crystals in HSE06, plus any spin–orbit shift, lined up by the atoms' potentials in each slab's middle, and followed to the interface along any field there. The spin–orbit shifts of KBiS₂ are HSE06's own, on that build. They're how far the whole zone's edges move, against the mean potential, when the coupling is turned on. The spin–orbit shifts of SrTiO₃ are from r²SCAN in VASP.", "check_against_measurements": {"summary": "The valence offsets were compared with published measurements on 103 pairs, whatever face was measured, and the conduction offsets on 40, many of them derived from measured gaps. They were 0.91 and 0.93 eV off (root mean square). Half of the valence offsets were within 0.38 eV, but 19 missed by over 1 eV, and the worst by 3.9 eV. Sorted afterwards, those with a face that is said to be made neutral by a partly filled plane, or with a warning of a field, did no better than predicting no change, and those with a gap of over 6 eV were about 1.2 eV off. The work and the dipole are unchecked. About a fifth of the library was added after this comparison: most of its magnets, ordered alloys and semimetals, every crystal of over 24 atoms, and those with Pr, Nd or a noble gas.", "properties": {"valence offset": {"bar": "missed, with a mean error in a change of 0.92 eV, against a bar of 0.35 and 1.76 for predicting no change", "least_change_taken_as_resolved": "0.95 eV"}, "conduction offset": {"bar": "missed, with a mean error in a change of 0.70 eV, against a bar of 0.35 and 1.42 for predicting no change", "least_change_taken_as_resolved": "0.95 eV"}}}, "known_limit": "Our DFT code often warns that a k-mesh, which is shifted off Γ, lacks the crystal's symmetry. For 107 bulk crystals with that warning, the HSE06 gaps were within 0.1 eV of VASP's. Its effect on the slabs is untested.", "warnings": ["Nothing tests how far the two crystals would react in time, or whether this interface could be grown. Other faces, endings or oxygen contents can give very different values."], "caution": "Some of these results are doubtful; see the notes after them.", "substrate": {"formula": "SrTiO3", "space_group": "Pm-3m", "lattice_lengths_A": [3.902, 3.902, 3.902], "face": "(100)", "cells_in_the_ending": 1, "outer_planes_before_relaxing": "TiO₂, SrO at 2.0 Å", "on_the_relaxed_bare_face": "each element's outermost atom lies at a depth of 0.0 Å for O, 0.1 Å for Ti and 1.8 Å for Sr", "hse06_gap_eV": 3.34, "r2scan_rvv10_gap_without_spin_orbit_coupling_eV": 2.27, "spin_orbit_coupling_included": true, "bare_ionisation_energy_eV": 7.16, "bare_electron_affinity_eV": 3.82}, "film": {"formula": "KBiS2", "space_group": "R-3m", "lattice_lengths_A": [4.108, 4.108, 22.064], "face": "(11-20)", "cells_in_the_ending": 1, "outer_planes_before_relaxing": "KBiS₂, KBiS₂ at 2.1 Å", "on_the_relaxed_bare_face": "each element's outermost atom lies at a depth of 0.0 Å for K, 0.3 Å for S and 0.5 Å for Bi", "note": "The lattice lengths are the unstrained crystal's, and the bare levels the strained film's.", "hse06_gap_eV": 1.55, "r2scan_rvv10_gap_without_spin_orbit_coupling_eV": 1.78, "spin_orbit_coupling_included": true, "bare_ionisation_energy_eV": 5.24, "bare_electron_affinity_eV": 3.69}, "fit": "2 cells of KBiS₂(11-20) on 7 of SrTiO₃(100), with [2-201] along [012], in 106.6 Å² and 247 atoms; the film is strained by +4.2% and −2.2% in the plane and +0.1% along its normal", "values": {"valence_offset_eV": 1.3, "conduction_offset_eV": -0.49, "work_of_separation_J_per_m2": 0.62, "shortest_distance_across_A": 2.19, "interface_dipole_eV": -0.62, "alignment": "straddling (type I), with the lower conduction edge in KBiS₂ and the higher valence edge in KBiS₂"}, "standard_errors": {}, "definitions": {"valence_offset_eV": "The film's valence edge less the substrate's.", "conduction_offset_eV": "The film's conduction edge less the substrate's.", "work_of_separation_J_per_m2": "The energy to part the interface into two relaxed slabs, with the film still strained.", "shortest_distance_across_A": "The shortest distance between an atom of the substrate and one of the film.", "interface_dipole_eV": "How far joining raises the film's levels against the substrate's, from where a common vacuum level puts them."}, "search": ["the learned potential PET-MAD, with D3's dispersion, relaxed 32 placings of 2 pairs of endings, and has a work of separation of 0.67 J/m² for this one", "SrTiO₃ ends, before relaxing and in one cell of its face, in TiO₂, SrO at 2.0 Å", "KBiS₂ ends, before relaxing and in one cell of its face, in KBiS₂, KBiS₂ at 2.1 Å"], "other_endings": ["in the same DFT with SrTiO₃ ending in SrO, TiO₂ at 2.0 Å, which ranks 0.11 J/m² behind: valence offset +0.48 eV, conduction offset −1.31 eV, dipole +1.12 eV and work of separation 0.52 J/m², with a bare ionisation energy of 4.59 eV for SrTiO₃ and Bi–O nearest across (its joined cell's furthest atom, of O, moved 0.66 Å; less sure, for the start of a reaction or of mixing)"], "bonding": "shortest distance across 2.19 Å (Bi–O, the film's atom first); contacts within 1.17 times their covalent radii and 0.7 Å of both atoms' shortest: Bi–O 0.9 per nm² at 2.19 Å, S–Ti 3.8 per nm² at 2.51–2.63 Å, K–O 3.8 per nm² at 2.62–2.97 Å, K–Ti 1.9 per nm² at 3.07–3.26 Å", "structure": {"cell_A": [[3.902, 7.804, 0.0], [-11.706, 3.902, 0.0], [0.0, 0.0, 50.4]], "symbols": "Sr O Ti O O Sr O Ti O O Sr O Ti O O Sr O Ti O O Sr O Ti O O Sr O Ti O O Sr O Ti O O Sr O Ti O O Sr O Ti O O Sr O Ti O O Sr O Ti O O Sr O Ti O O Sr O Ti O O Sr O Ti O O Sr O Ti O O Sr O Ti O O Sr O Ti O O Sr O Ti O O Sr O Ti O O Sr O Ti O O Sr O Ti O O Sr O Ti O O Sr O Ti O O Sr O Ti O O Sr O Ti O O Sr O Ti O O Sr O Ti O O Sr O Ti O O Sr O Ti O O Sr O Ti O O Sr O Ti O O Sr O Ti O O Sr O Ti O O Sr O Ti O O Sr O Ti O O K Bi S S K Bi S S K Bi S S K Bi S S K Bi S S K Bi S S K Bi S S K Bi S S K Bi S S K Bi S S K Bi S S K Bi S S K Bi S S K Bi S S K Bi S S K Bi S S K Bi S S K Bi S S", "substrate_atoms": 175, "positions_from_the_learned_potential_A": [[-7.8, 3.9, 7.05], [-5.86, 5.85, 6.84], [-5.85, 5.85, 8.74], [-7.81, 5.85, 8.79], [-5.85, 3.9, 8.78], [-7.8, 3.9, 10.79], [-5.85, 5.85, 10.75], [-5.85, 5.85, 12.69], [-7.8, 5.85, 12.69], [-5.85, 3.9, 12.69], [-7.8, 3.9, 14.64], [-5.85, 5.85, 14.64], [-5.85, 5.85, 16.59], [-7.8, 5.85, 16.59], [-5.85, 3.9, 16.59], [-7.8, 3.9, 18.54], [-5.85, 5.85, 18.54], [-5.88, 5.84, 20.5], [-7.81, 5.86, 20.6], [-5.84, 3.9, 20.48], [-7.82, 3.83, 22.44], [-5.71, 5.83, 22.46], [-5.97, 5.77, 24.41], [-7.81, 5.84, 24.06], [-5.82, 3.92, 24.45], [-7.8, 7.81, 7.05], [-5.86, 9.75, 6.84], [-5.85, 9.76, 8.74], [-7.81, 9.75, 8.79], [-5.85, 7.8, 8.78], [-7.8, 7.8, 10.79], [-5.85, 9.75, 10.75], [-5.85, 9.76, 12.69], [-7.8, 9.76, 12.69], [-5.85, 7.8, 12.69], [-7.8, 7.8, 14.64], [-5.85, 9.76, 14.64], [-5.85, 9.76, 16.59], [-7.8, 9.76, 16.59], [-5.85, 7.8, 16.59], [-7.8, 7.8, 18.54], [-5.85, 9.76, 18.54], [-5.85, 9.73, 20.5], [-7.79, 9.78, 20.46], [-5.86, 7.8, 20.49], [-7.77, 7.82, 22.48], [-5.82, 9.74, 22.42], [-5.9, 9.68, 24.42], [-7.74, 9.82, 24.44], [-5.8, 7.86, 24.28], [-3.9, 3.9, 7.05], [-1.95, 5.85, 6.84], [-1.95, 5.85, 8.74], [-3.9, 5.85, 8.79], [-1.95, 3.9, 8.78], [-3.9, 3.9, 10.79], [-1.95, 5.85, 10.75], [-1.95, 5.85, 12.69], [-3.9, 5.85, 12.69], [-1.95, 3.9, 12.69], [-3.9, 3.9, 14.64], [-1.95, 5.85, 14.64], [-1.95, 5.85, 16.59], [-3.9, 5.85, 16.59], [-1.95, 3.9, 16.59], [-3.9, 3.9, 18.54], [-1.95, 5.85, 18.54], [-1.99, 5.84, 20.48], [-3.89, 5.87, 20.46], [-1.95, 3.91, 20.52], [-3.92, 3.96, 22.46], [-2.0, 5.88, 22.48], [-1.95, 5.76, 24.42], [-3.81, 5.85, 24.59], [-1.86, 3.85, 24.24], [-3.9, 7.81, 7.05], [-1.95, 9.75, 6.84], [-5.85, 1.95, 8.74], [-3.9, 9.75, 8.79], [-1.95, 7.8, 8.78], [-3.9, 7.8, 10.79], [-1.95, 9.75, 10.75], [-1.95, 9.76, 12.69], [-3.9, 9.76, 12.69], [-1.95, 7.8, 12.69], [-3.9, 7.8, 14.64], [-1.95, 9.76, 14.64], [-1.95, 9.76, 16.59], [-3.9, 9.76, 16.59], [-1.95, 7.8, 16.59], [-3.9, 7.8, 18.54], [-1.95, 9.76, 18.54], [-1.97, 9.73, 20.42], [-3.89, 9.75, 20.42], [-1.91, 7.81, 20.47], [-3.96, 7.73, 22.53], [-2.08, 9.74, 22.38], [-2.04, 9.64, 24.17], [-3.83, 9.79, 24.42], [-1.91, 7.83, 24.4], [-11.7, 3.9, 7.05], [-9.76, 5.85, 6.84], [-9.75, 5.85, 8.74], [-0.0, 1.95, 8.79], [-9.76, 3.9, 8.78], [-11.7, 3.9, 10.79], [-9.76, 5.85, 10.75], [-9.76, 5.85, 12.69], [-0.0, 1.95, 12.69], [-9.76, 3.9, 12.69], [0.0, 0.0, 14.64], [-9.76, 5.85, 14.64], [-9.76, 5.85, 16.59], [-0.0, 1.95, 16.59], [-9.76, 3.9, 16.59], [0.0, 0.0, 18.54], [-9.76, 5.85, 18.54], [-9.81, 5.84, 20.45], [0.0, 1.97, 20.36], [-9.73, 3.94, 20.52], [-7.78, 11.66, 22.43], [-10.08, 5.96, 22.45], [-9.7, 5.77, 24.23], [0.44, 1.96, 25.3], [-9.73, 3.96, 24.13], [0.0, 3.9, 7.05], [1.95, 5.85, 6.84], [1.95, 5.85, 8.74], [-0.0, 5.85, 8.79], [-9.76, 7.8, 8.78], [0.0, 3.9, 10.79], [1.95, 5.85, 10.75], [1.95, 5.85, 12.69], [-0.0, 5.85, 12.69], [1.95, 3.9, 12.69], [0.0, 3.9, 14.64], [1.95, 5.85, 14.64], [1.95, 5.85, 16.59], [-0.0, 5.85, 16.59], [1.95, 3.9, 16.59], [0.0, 3.9, 18.54], [1.95, 5.85, 18.54], [1.95, 5.84, 20.41], [0.01, 5.84, 20.52], [-9.72, 7.82, 20.48], [-0.05, 3.95, 22.43], [2.04, 5.94, 22.39], [1.94, 5.85, 24.18], [0.09, 5.93, 24.28], [-9.67, 7.91, 24.33], [0.0, 7.81, 7.05], [-1.95, 1.95, 6.84], [-1.95, 1.95, 8.74], [-3.9, 1.95, 8.79], [1.95, 7.8, 8.78], [0.0, 7.8, 10.79], [-1.95, 1.95, 10.75], [-1.95, 1.95, 12.69], [-3.9, 1.95, 12.69], [1.95, 7.8, 12.69], [0.0, 7.8, 14.64], [-1.95, 1.95, 14.64], [-1.95, 1.95, 16.59], [-3.9, 1.95, 16.59], [1.95, 7.8, 16.59], [0.0, 7.8, 18.54], [-1.95, 1.95, 18.54], [-1.95, 1.93, 20.51], [-3.89, 1.97, 20.57], [1.94, 7.81, 20.44], [-0.04, 7.75, 22.42], [-1.71, 1.88, 22.46], [-2.17, 1.97, 24.36], [-3.91, 1.96, 24.04], [2.17, 7.89, 24.46], [1.68, 4.19, 43.56], [-0.26, 0.3, 43.11], [-2.87, 1.37, 43.29], [-9.37, 3.13, 43.29], [-8.07, 5.17, 41.3], [-2.22, 3.22, 41.54], [2.92, 6.28, 41.42], [0.45, 2.11, 41.41], [1.68, 4.2, 39.28], [-0.27, 0.3, 39.1], [-2.91, 1.35, 39.15], [-9.34, 3.14, 39.15], [-8.08, 5.18, 37.18], [-2.22, 3.22, 37.18], [2.93, 6.27, 37.18], [0.43, 2.13, 37.18], [1.68, 4.2, 35.12], [-0.27, 0.3, 35.12], [-2.93, 1.39, 35.12], [-5.42, 10.91, 35.12], [-8.08, 5.18, 33.07], [-2.22, 3.22, 33.07], [2.93, 6.27, 33.07], [0.43, 2.13, 33.07], [1.6, 4.16, 31.0], [-0.42, 0.24, 30.89], [-2.9, 1.46, 30.94], [-5.5, 10.77, 30.84], [-8.24, 5.16, 29.02], [-2.06, 3.35, 28.74], [2.81, 6.19, 28.96], [0.46, 1.91, 28.8], [-6.56, 3.06, 26.91], [-0.25, 0.35, 26.61], [-2.74, 1.66, 26.84], [-5.64, 10.62, 26.87], [-6.12, 2.24, 43.56], [-4.16, 6.15, 43.11], [-6.77, 7.22, 43.29], [-1.56, 5.08, 43.29], [-0.27, 7.13, 41.3], [-6.12, 9.07, 41.54], [-4.89, 4.33, 41.42], [-3.45, 7.96, 41.41], [-6.12, 2.25, 39.28], [-4.17, 6.15, 39.1], [-6.81, 7.21, 39.15], [-1.54, 5.09, 39.15], [-0.27, 7.13, 37.18], [-6.12, 9.08, 37.18], [-4.88, 4.32, 37.18], [-3.47, 7.99, 37.18], [-6.13, 2.25, 35.12], [-4.17, 6.15, 35.12], [-6.83, 7.24, 35.12], [-1.52, 5.06, 35.12], [-0.27, 7.13, 33.07], [-6.12, 9.08, 33.07], [-4.88, 4.32, 33.07], [-3.47, 7.99, 33.07], [-6.05, 2.3, 31.0], [-4.1, 6.2, 31.08], [-6.84, 7.16, 31.13], [-1.5, 5.16, 31.09], [-0.22, 7.39, 28.79], [-6.31, 9.06, 28.93], [-4.63, 4.39, 28.92], [-3.52, 8.16, 29.06], [1.37, 4.06, 26.86], [-4.03, 6.32, 27.18], [-6.65, 6.32, 26.77], [-1.45, 5.35, 26.94]], "relaxed_positions_A": [[-7.8, 3.9, 7.05], [-5.86, 5.85, 6.84], [-5.85, 5.85, 8.74], [-7.81, 5.85, 8.79], [-5.85, 3.9, 8.78], [-7.8, 3.9, 10.79], [-5.85, 5.85, 10.75], [-5.85, 5.85, 12.69], [-7.8, 5.85, 12.69], [-5.85, 3.9, 12.69], [-7.8, 3.9, 14.64], [-5.85, 5.85, 14.64], [-5.85, 5.85, 16.59], [-7.8, 5.85, 16.59], [-5.85, 3.9, 16.59], [-7.8, 3.9, 18.54], [-5.85, 5.85, 18.54], [-5.88, 5.84, 20.52], [-7.81, 5.86, 20.6], [-5.84, 3.9, 20.48], [-7.82, 3.82, 22.45], [-5.7, 5.83, 22.46], [-5.97, 5.77, 24.42], [-7.8, 5.84, 24.05], [-5.81, 3.92, 24.46], [-7.8, 7.81, 7.05], [-5.86, 9.75, 6.84], [-5.85, 9.76, 8.74], [-7.81, 9.75, 8.79], [-5.85, 7.8, 8.78], [-7.8, 7.8, 10.79], [-5.85, 9.75, 10.75], [-5.85, 9.76, 12.69], [-7.8, 9.76, 12.69], [-5.85, 7.8, 12.69], [-7.8, 7.8, 14.64], [-5.85, 9.76, 14.64], [-5.85, 9.76, 16.59], [-7.8, 9.76, 16.59], [-5.85, 7.8, 16.59], [-7.8, 7.8, 18.54], [-5.85, 9.76, 18.54], [-5.85, 9.72, 20.51], [-7.79, 9.78, 20.46], [-5.86, 7.8, 20.48], [-7.76, 7.82, 22.49], [-5.82, 9.74, 22.42], [-5.9, 9.68, 24.43], [-7.75, 9.82, 24.43], [-5.81, 7.87, 24.29], [-3.9, 3.9, 7.05], [-1.95, 5.85, 6.84], [-1.95, 5.85, 8.74], [-3.9, 5.85, 8.79], [-1.95, 3.9, 8.78], [-3.9, 3.9, 10.79], [-1.95, 5.85, 10.75], [-1.95, 5.85, 12.69], [-3.9, 5.85, 12.69], [-1.95, 3.9, 12.69], [-3.9, 3.9, 14.64], [-1.95, 5.85, 14.64], [-1.95, 5.85, 16.59], [-3.9, 5.85, 16.59], [-1.95, 3.9, 16.59], [-3.9, 3.9, 18.54], [-1.95, 5.85, 18.54], [-1.99, 5.84, 20.5], [-3.89, 5.87, 20.46], [-1.95, 3.91, 20.52], [-3.92, 3.96, 22.47], [-2.0, 5.88, 22.48], [-1.94, 5.75, 24.44], [-3.81, 5.85, 24.59], [-1.86, 3.85, 24.25], [-3.9, 7.81, 7.05], [-1.95, 9.75, 6.84], [-5.85, 1.95, 8.74], [-3.9, 9.75, 8.79], [-1.95, 7.8, 8.78], [-3.9, 7.8, 10.79], [-1.95, 9.75, 10.75], [-1.95, 9.76, 12.69], [-3.9, 9.76, 12.69], [-1.95, 7.8, 12.69], [-3.9, 7.8, 14.64], [-1.95, 9.76, 14.64], [-1.95, 9.76, 16.59], [-3.9, 9.76, 16.59], [-1.95, 7.8, 16.59], [-3.9, 7.8, 18.54], [-1.95, 9.76, 18.54], [-1.97, 9.73, 20.43], [-3.9, 9.76, 20.42], [-1.91, 7.81, 20.47], [-3.95, 7.72, 22.55], [-2.08, 9.74, 22.39], [-2.04, 9.64, 24.18], [-3.84, 9.79, 24.42], [-1.9, 7.83, 24.4], [-11.7, 3.9, 7.05], [-9.76, 5.85, 6.84], [-9.75, 5.85, 8.74], [-0.0, 1.95, 8.79], [-9.76, 3.9, 8.78], [-11.7, 3.9, 10.79], [-9.76, 5.85, 10.75], [-9.76, 5.85, 12.69], [0.0, 1.95, 12.69], [-9.76, 3.9, 12.69], [0.0, 0.0, 14.64], [-9.76, 5.85, 14.64], [-9.76, 5.85, 16.59], [0.0, 1.95, 16.59], [-9.76, 3.9, 16.59], [0.0, 0.0, 18.54], [-9.76, 5.85, 18.54], [-9.81, 5.84, 20.47], [0.0, 1.97, 20.36], [-9.74, 3.93, 20.52], [-7.79, 11.66, 22.44], [-10.08, 5.96, 22.45], [-9.7, 5.76, 24.24], [0.45, 1.94, 25.32], [-9.72, 3.96, 24.11], [0.0, 3.9, 7.05], [1.95, 5.85, 6.84], [1.95, 5.85, 8.74], [-0.0, 5.85, 8.79], [-9.76, 7.8, 8.78], [0.0, 3.9, 10.79], [1.95, 5.85, 10.75], [1.95, 5.85, 12.69], [0.0, 5.85, 12.69], [1.95, 3.9, 12.69], [0.0, 3.9, 14.64], [1.95, 5.85, 14.64], [1.95, 5.85, 16.59], [0.0, 5.85, 16.59], [1.95, 3.9, 16.59], [0.0, 3.9, 18.54], [1.95, 5.85, 18.54], [1.95, 5.84, 20.42], [0.02, 5.84, 20.52], [-9.72, 7.82, 20.47], [-0.05, 3.95, 22.44], [2.04, 5.93, 22.4], [1.95, 5.85, 24.19], [0.09, 5.91, 24.28], [-9.67, 7.9, 24.32], [0.0, 7.81, 7.05], [-1.95, 1.95, 6.84], [-1.95, 1.95, 8.74], [-3.9, 1.95, 8.79], [1.95, 7.8, 8.78], [0.0, 7.8, 10.79], [-1.95, 1.95, 10.75], [-1.95, 1.95, 12.69], [-3.9, 1.95, 12.69], [1.95, 7.8, 12.69], [0.0, 7.8, 14.64], [-1.95, 1.95, 14.64], [-1.95, 1.95, 16.59], [-3.9, 1.95, 16.59], [1.95, 7.8, 16.59], [0.0, 7.8, 18.54], [-1.95, 1.95, 18.54], [-1.95, 1.93, 20.52], [-3.89, 1.97, 20.57], [1.94, 7.81, 20.45], [-0.04, 7.74, 22.43], [-1.71, 1.9, 22.46], [-2.19, 1.96, 24.39], [-3.91, 1.96, 24.03], [2.14, 7.89, 24.44], [1.68, 4.19, 43.56], [-0.26, 0.3, 43.12], [-2.87, 1.37, 43.29], [-9.36, 3.13, 43.29], [-8.07, 5.18, 41.31], [-2.22, 3.22, 41.54], [2.92, 6.29, 41.42], [0.45, 2.11, 41.42], [1.68, 4.2, 39.29], [-0.26, 0.3, 39.11], [-2.9, 1.36, 39.15], [-9.34, 3.15, 39.15], [-8.08, 5.18, 37.18], [-2.22, 3.23, 37.18], [2.93, 6.27, 37.18], [0.43, 2.14, 37.18], [1.68, 4.2, 35.13], [-0.27, 0.3, 35.13], [-2.92, 1.39, 35.13], [-5.42, 10.92, 35.13], [-8.08, 5.18, 33.07], [-2.22, 3.23, 33.07], [2.93, 6.27, 33.07], [0.43, 2.14, 33.07], [1.61, 4.17, 31.01], [-0.42, 0.24, 30.94], [-2.9, 1.46, 30.94], [-5.5, 10.78, 30.85], [-8.23, 5.16, 29.04], [-2.07, 3.36, 28.77], [2.82, 6.19, 28.98], [0.47, 1.92, 28.81], [-6.56, 3.04, 26.93], [-0.24, 0.37, 26.68], [-2.75, 1.67, 26.84], [-5.66, 10.62, 26.88], [-6.12, 2.24, 43.56], [-4.16, 6.15, 43.12], [-6.77, 7.22, 43.29], [-1.56, 5.08, 43.29], [-0.26, 7.13, 41.31], [-6.12, 9.08, 41.54], [-4.89, 4.34, 41.42], [-3.45, 7.97, 41.42], [-6.12, 2.25, 39.29], [-4.17, 6.15, 39.11], [-6.81, 7.21, 39.15], [-1.54, 5.1, 39.15], [-0.27, 7.13, 37.18], [-6.12, 9.08, 37.18], [-4.87, 4.32, 37.18], [-3.47, 7.99, 37.18], [-6.13, 2.25, 35.13], [-4.17, 6.15, 35.13], [-6.83, 7.25, 35.13], [-1.52, 5.06, 35.13], [-0.27, 7.13, 33.07], [-6.12, 9.08, 33.07], [-4.87, 4.32, 33.07], [-3.47, 7.99, 33.07], [-6.05, 2.3, 31.01], [-4.1, 6.19, 31.11], [-6.84, 7.17, 31.13], [-1.5, 5.17, 31.09], [-0.23, 7.39, 28.81], [-6.3, 9.06, 28.97], [-4.65, 4.37, 28.94], [-3.52, 8.16, 29.06], [1.37, 4.06, 26.86], [-4.04, 6.32, 27.2], [-6.67, 6.33, 26.77], [-1.46, 5.36, 26.96]], "largest_force_eV_per_A": 0.061}, "notes_on_the_results": {"warnings": ["The crystals have begun to react or mix, and the values include that. These atoms have lost at least half of their shortest bonds to their own crystal, and are bonded to the other: 1 O of SrTiO₃ (from Ti to Bi).", "The comparison with measurements had no search of the whole zone, and took every spin–orbit shift from r²SCAN, so it doesn't test how the edges of KBiS₂ are found here."]}, "run_times": ["structure search with the learned potential PET-MAD and D3 (247 atoms): 993 s on 16 vCPUs (AMD EPYC).", "r²SCAN+rVV10 potentials and edges of a bulk crystal in our DFT code, 2 runs (4 to 5 atoms): 4 to 5 s each on 16 vCPUs (AMD EPYC).", "HSE06 band edges of a bulk crystal in our DFT code, 2 runs (4 to 5 atoms): 5 to 7 s each on 16 vCPUs (AMD EPYC, Intel Xeon).", "r²SCAN+rVV10 relaxation of a slab in our DFT code, 5 runs (72 to 247 atoms): 69 to 2,401 s each on 16 vCPUs (AMD EPYC, Intel Xeon).", "r²SCAN+rVV10 single point of a slab in our DFT code, 2 runs (247 atoms): 337 to 354 s each on 60 vCPUs (Intel Xeon).", "r²SCAN+rVV10 single point of a slab in our DFT code, 3 runs (72 to 175 atoms): 63 to 235 s each on 16 vCPUs (AMD EPYC, Intel Xeon).", "HSE06 band edges of SrTiO₃, at listed points and over the zone, in our DFT code (5 atoms): 12 s on 16 vCPUs (Intel Xeon).", "HSE06 band edges of KBiS₂, at listed points and over the zone, in our DFT code (4 atoms): 15 s on 16 vCPUs (AMD EPYC).", "HSE06 band edges of KBiS₂ over the zone, without and with spin–orbit coupling, each started from r²SCAN, in our DFT code (4 atoms): 42 s on 16 vCPUs (Intel Xeon)."]}